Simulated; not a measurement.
{"film": "amorphous Ga₂O₃", "defect": "one added O", "series": "Added O atoms in amorphous Ga₂O₃, from site to site", "method": "Plane-wave PAW DFT in our DFT code, at the one k-point (¼, ¼, ¼) and at the film's own fixed lattice. r²SCAN found the structures, with the middle of a smooth cutoff at 330 eV in the searches and then at 540 eV. HSE06, DD-PBE0 and HISS are single points at those structures, at 510 eV. DD-PBE0 has 1/ε∞ = 0.307 of exact exchange, by the film's calculated ε∞, and HISS is a double range-separated hybrid. An even number of electrons was relaxed without spin, and then tested for a lower magnetic state in r²SCAN, but in the hybrids only at a peroxide's saddles with a narrow gap. \"HSE06, relaxed\" is no single point, but has each structure converged again in HSE06. At each charge DFT relaxed starting structures about the site. Where a first round of those gave a form of the wanted sort, with an even number of electrons, a learned potential proposed more. The lowest form of that sort was taken, which needn't be the lowest in the cell. Where hops were searched, it then settled, step by step, into any lower minimum that it reaches with its charge kept, either over less than 0.2 eV or, if that minimum is no hop away, by a way no higher than its lowest hop. The film wasn't annealed about it. At −2 the added O is an oxide ion like the rest, and is taken to be the one that is left over when all O are matched to the perfect film's sites by the least movement. At 0 two O are bonded, as a peroxide. The first starts lay within about 3.5 Å of the chosen O, and were followed wherever they relaxed to. The charge −1, which has one hole within 4.2 Å of the added O, was searched from their forms. A single hole counts as trapped if two atoms have at least 0.45 of its spin in r²SCAN, by Hirshfeld's moments. r²SCAN tends to spread a hole, and to distort the film too little about it. It may find none where a hybrid would, and the hybrids' single points may bind one too weakly. That, or a missed form, would make the correlation energy U too low. So a hole was also relaxed in HSE06 directly, with the metals pushed back from one O near the defect, and the spin set there. It began from r²SCAN's lowest minimum, or from the form with no hole, and r²SCAN's starts may include its result. In \"HSE06, relaxed\", levels and comparisons between sites take the lower of the two forms, unless that hole went over 4.2 Å away. Where it's over 0.1 eV the lower, those comparisons leave out the other methods' values that involve this charge, as a film's means always do. They leave out those values in every method where HSE06's hole didn't stay at the defect, and r²SCAN's lies over 0.2 eV above one that spread or went elsewhere. A hop moves the defect by over 1.5 Å, or changes which anions are bonded to each other. It keeps its charge all the way, and in r²SCAN has a barrier back of at least 0.15 eV. Ways on which the charge leaves for a band weren't aimed at, and don't count. An oxide ion often moves by pushing on the next, so any O within 3 Å of it may make that move. But where the spare's own place moves no more than 1.5 Å, it's called a rearrangement, and isn't ranked among the ion's hops. A peroxide's paths were searched without spin, so a lower one on which its two holes part would be missed. A hop's barrier is r²SCAN's highest saddle over the start, with no zero-point energy or correction for images. Where it has several, those within 0.1 eV of that one were tested too, and some lower ones, as where its prefactor is large. So was every saddle at which a peroxide's bond is over 1.6 Å long, or shared with a third O, as the hybrids raise those. Its rate adds the waiting time over any of them that lengthens the wait by a quarter or more in some method. An untested one may still be the slowest. A rate is along that one way, and counts no time in any minimum but the start. A hop's end may fall further. A single hop may be undone, so these aren't the activation energies of diffusion. Climbing-image nudged elastic bands (NEBs) ran towards the likeliest neighbouring minima. A saddle was sought at each hump, and any that converged was relaxed down both sides, until saddles, or NEBs with no hump, joined the two ends, or a few rounds had run. The lowest hops found are given, with each sort of end in turn. Rates are from harmonic transition-state theory with quantum modes and no thermal expansion, times Skodje and Truhlar's tunnelling factor for a parabolic barrier. A prefactor is one saddle's rate divided by exp(−barrier/kT), so it includes the zero-point energy, which the barrier leaves out. Every method's rate has r²SCAN's prefactor, in which any other mode within 15 cm⁻¹ of zero counts as 15. The modes are the whole cell's, at the lower cutoff. Structures and charges are r²SCAN's. A way that was still unjoined after a few rounds of NEBs was dropped, unless those put it under every joined hop, in which case more were run. In, Ga and Zn count as bonded to O, F or N within 2.65, 2.35 and 2.5 Å, and to Cl within 0.35 more. Two anions are bonded within 2.1 Å, or 2.3 with Cl. A metal's count of O leaves out an added O₂. Its bond to O is broken or made if it passes that length by 0.15 Å on both sides.", "film's_making": "The film is modelled by 8 cubic, periodic and stoichiometric cells of 180 atoms, with no surface and no hydrogen of their own. A learned potential cooled each from a melt, at 10 K/ps from 1,900 to 700 K, at no pressure. r²SCAN relaxed the cells to zero pressure, though a cube keeps a shear stress of about 1 GPa, and aged them: it put a vacancy (neutral, and +2) or a proton at each O, or a hydride beside each metal atom, relaxed, undid that and relaxed again, and kept any form that was over 0.04 eV lower with no O–O or metal–metal bond. A wider search can still find lower ones. A sputtered or ALD film isn't made so, and its structure may differ.", "known_errors": "At 14 sites of seven such defects in two compositions, r²SCAN's search was repeated with about twice the starts and paths. Two, of F and Cl in an O's place, found lower starts and hadn't ended. Of the others' 14 lowest barriers, eight stayed within 0.05 eV, and six fell, by 3 to 23%, so a lower hop is often missed. Converged again in cells four times as large, in r²SCAN at the lower cutoff, 13 barriers moved by 0.06 eV (root mean square; 4% of their mean), and one of them by about 20%. Another, which moves 26 atoms, didn't converge there. At the same structures, 94 r²SCAN barriers, none of them O₂'s, differed in VASP by 0.05 eV (root mean square; 4% of their mean), and the oxide ion's by 9%. Against the RPA at the same structures, 131 barriers of F, Cl, N₂ and the oxide ion differed by 8% in r²SCAN, 4% in HSE06, 5% in DD-PBE0 and 14% in HISS (root mean squares, over their mean of 1.3 eV). But 31 of a peroxide were on average 5% under the RPA's in r²SCAN, and 28% over it in HSE06, 33% in DD-PBE0 and 55% in HISS. These defects' prefactors weren't tested, and nor was the harmonic approximation.", "lab_check": "We know of no measured barrier or rate that is surely this defect's, so these values are unchecked.", "cell": {"atoms": "Ga72 O108", "side_Å": 12.87, "film's_density_g/cm³": 5.26}, "site": "cell 5, site 136, an O that was chosen at random, apart from its cell's others", "charges": [{"charge": "−2", "start": {"it_is": "an oxide ion", "its_anions": [{"atom": "O", "its_metals_(and_how_many_O_each_has)": "Ga at 1.78 Å (4 O), Ga at 1.79 Å (4 O)", "Bader_charge_e": -1.32}]}, "other_charges'_lowest_forms,_with_electrons_at_the_conduction_edge": {"0": {"away_Å": 2.4, "over_this_start,_with_that_move_but_no_barrier_eV": {"r²SCAN": 2.71, "HSE06": 3.17, "DD-PBE0": 4.29, "HISS": 4.14, "HSE06, relaxed": 3.21}}, "−1": {"away_Å": 0.1, "over_this_start,_with_that_move_but_no_barrier_eV": {"r²SCAN": 1.5, "HSE06": 2.07, "DD-PBE0": 2.71, "HISS": 2.75, "HSE06, relaxed": 2.02}}}, "search": "22 relaxations at neighbouring places, 21 NEBs and 24 saddles, some of which may be the same", "hops": [{"hop": "the spare oxide ion moves on", "the_spare's_place_moves,_whichever_O_takes_it,_by_Å": 8.65, "saddles_on_the_way": 4, "film's_change": {"furthest_move": "O by 1.75 Å", "move_over_0.5_Å": "7 O and 3 Ga", "bonds_broken": "6 Ga–O", "bonds_made": "7 Ga–O"}, "saddle": {"its_unstable_mode_moves_most": "O", "moving_O's_metals": "Ga at 1.85 Å (5 O), Ga at 1.87 Å (6 O), Ga at 2.16 Å (5 O)", "atoms_within_3.5_Å_of_the_moving_O_xyz": "O 0.00 0.00 0.00; Ga -1.41 1.17 0.27; Ga 1.56 -1.04 -0.01; Ga 0.45 0.74 -1.98; O 2.25 0.75 -0.80; O -0.68 2.04 -1.42; O 1.40 -1.43 -1.93; Ga 2.22 1.54 0.87; O 2.18 -0.07 1.87; O 0.77 -2.73 0.56; O -2.84 0.51 -0.76; O -0.72 -0.34 -2.95; O -2.35 0.79 1.89; O -1.81 -2.14 -1.48; Ga -0.21 -2.23 -2.42; Ga -2.47 -0.43 -2.35; O -1.31 3.07 0.84; Ga -0.53 -2.92 1.82", "imaginary_wavenumber_cm⁻¹": 89}, "end": {"it_is": "an oxide ion", "its_anions": [{"atom": "O", "its_metals_(and_how_many_O_each_has)": "Ga at 1.87 Å (4 O), Ga at 1.93 Å (5 O), Ga at 1.99 Å (5 O)", "Bader_charge_e": -1.3}]}, "end_over_the_start_eV": {"r²SCAN": -0.08, "HSE06": -0.03, "DD-PBE0": -0.03, "HISS": 0.0, "HSE06, relaxed": -0.03}, "barrier_eV": {"r²SCAN": 0.48, "HSE06": 0.52, "DD-PBE0": 0.51, "HISS": 0.52, "HSE06, relaxed": 0.52}, "barrier's_range_across_methods": {"eV": 0.04, "percent_of_their_mean": 8}, "zero-point_change_eV": -0.03, "other_saddles_that_slow_it": [{"over_r²SCAN's_highest_eV": {"r²SCAN": -0.09, "HSE06": -0.13, "DD-PBE0": -0.13, "HISS": -0.17}, "imaginary_wavenumber_cm⁻¹": 86, "zero-point_change_eV": 0.0, "prefactor_THz": {"100 °C": 8.9, "250 °C": 9.6, "400 °C": 10.0}}], "rates": {"100 °C": {"prefactor_THz": 35.0, "log10_of_the_rate_per_second": {"r²SCAN": 6.9, "HSE06": 6.5, "DD-PBE0": 6.6, "HISS": 6.5, "HSE06, relaxed": 6.4}, "range_in_decades": 0.5}, "250 °C": {"prefactor_THz": 33.0, "log10_of_the_rate_per_second": {"r²SCAN": 8.7, "HSE06": 8.4, "DD-PBE0": 8.5, "HISS": 8.5, "HSE06, relaxed": 8.4}, "range_in_decades": 0.3}, "400 °C": {"prefactor_THz": 32.0, "log10_of_the_rate_per_second": {"r²SCAN": 9.7, "HSE06": 9.5, "DD-PBE0": 9.6, "HISS": 9.5, "HSE06, relaxed": 9.5}, "range_in_decades": 0.2}}, "notes": ["Its rates count the other saddle given too, while the barrier and the prefactor beside them are those of r²SCAN's highest alone. A height over it is from single points at both saddles, as the search left them, with spin tested only at a narrow gap. Relaxed HSE06 takes HSE06's."]}, {"hop": "the spare oxide ion moves on", "the_spare's_place_moves,_whichever_O_takes_it,_by_Å": 2.8, "saddles_on_the_way": 3, "film's_change": {"furthest_move": "O by 2.80 Å", "move_over_0.5_Å": "5 O and 1 Ga", "bonds_broken": "3 Ga–O", "bonds_made": "4 Ga–O"}, "saddle": {"its_unstable_mode_moves_most": "Ga", "moving_O's_metals": "Ga at 1.88 Å (5 O), Ga at 2.01 Å (6 O), Ga at 2.20 Å (5 O)", "atoms_within_3.5_Å_of_the_moving_O_xyz": "O 0.00 0.00 0.00; Ga 0.80 -0.91 -1.44; Ga 0.67 -0.68 1.77; Ga 1.68 1.42 -0.14; Ga -2.11 1.06 -0.84; O 2.34 0.10 1.11; O 1.90 0.66 -1.81; O -0.88 1.41 -2.17; O -0.13 -2.68 -0.89; O -0.10 0.80 2.75; O -0.82 -1.91 2.02; O 0.62 2.75 0.73; Ga -1.30 -2.85 0.51; O 2.37 -1.88 -1.06; O -3.11 0.65 0.66; O 1.58 -2.66 1.42", "imaginary_wavenumber_cm⁻¹": 51}, "end": {"it_is": "an oxide ion", "its_anions": [{"atom": "O", "its_metals_(and_how_many_O_each_has)": "Ga at 1.83 Å (4 O), Ga at 1.92 Å (5 O), Ga at 1.95 Å (5 O)", "Bader_charge_e": -1.33}]}, "end_over_the_start_eV": {"r²SCAN": 0.65, "HSE06": 0.67, "DD-PBE0": 0.68, "HISS": 0.7, "HSE06, relaxed": 0.65}, "barrier_eV": {"r²SCAN": 1.22, "HSE06": 1.31, "DD-PBE0": 1.37, "HISS": 1.48, "HSE06, relaxed": 1.32}, "barrier's_range_across_methods": {"eV": 0.26, "percent_of_their_mean": 19}, "zero-point_change_eV": -0.06, "other_saddles_that_slow_it": [{"over_r²SCAN's_highest_eV": {"r²SCAN": 0.0, "HSE06": -0.01, "DD-PBE0": -0.02, "HISS": -0.04}, "imaginary_wavenumber_cm⁻¹": 49, "zero-point_change_eV": -0.06, "prefactor_THz": {"100 °C": 590.0, "250 °C": 500.0, "400 °C": 460.0}}], "rates": {"100 °C": {"prefactor_THz": 240.0, "log10_of_the_rate_per_second": {"r²SCAN": -2.3, "HSE06": -3.4, "DD-PBE0": -4.2, "HISS": -5.7, "HSE06, relaxed": -3.5}, "range_in_decades": 3.4}, "250 °C": {"prefactor_THz": 190.0, "log10_of_the_rate_per_second": {"r²SCAN": 2.4, "HSE06": 1.5, "DD-PBE0": 1.0, "HISS": 0.0, "HSE06, relaxed": 1.5}, "range_in_decades": 2.4}, "400 °C": {"prefactor_THz": 180.0, "log10_of_the_rate_per_second": {"r²SCAN": 4.9, "HSE06": 4.3, "DD-PBE0": 3.9, "HISS": 3.1, "HSE06, relaxed": 4.3}, "range_in_decades": 1.9}}, "notes": ["Its rates count the other saddle given too, while the barrier and the prefactor beside them are those of r²SCAN's highest alone. A height over it is from single points at both saddles, as the search left them, with spin tested only at a narrow gap. Relaxed HSE06 takes HSE06's."]}], "barriers_of_the_other_hops_that_were_found,_in_r²SCAN_at_the_lower_cutoff_eV": [1.26, 1.48, 1.96]}, {"charge": "0", "start": {"it_is": "a peroxide ion", "bonds": ["O–O at 1.485 Å"], "its_anions": [{"atom": "O", "its_metals_(and_how_many_O_each_has)": "Ga at 1.86 Å (4 O), Ga at 2.19 Å (5 O)", "Bader_charge_e": -0.73}, {"atom": "O", "its_metals_(and_how_many_O_each_has)": "Ga at 1.89 Å (4 O)", "Bader_charge_e": -0.65}]}, "other_charges'_lowest_forms,_with_electrons_at_the_conduction_edge": {"−1": {"away_Å": 2.4, "over_this_start,_with_that_move_but_no_barrier_eV": {"r²SCAN": -1.21, "HSE06": -1.09, "DD-PBE0": -1.58, "HISS": -1.38, "HSE06, relaxed": -1.18}}, "−2": {"away_Å": 2.4, "over_this_start,_with_that_move_but_no_barrier_eV": {"r²SCAN": -2.71, "HSE06": -3.17, "DD-PBE0": -4.29, "HISS": -4.14, "HSE06, relaxed": -3.21}}}, "search": "43 relaxations at neighbouring places, 38 NEBs and 49 saddles, some of which may be the same", "hops": [{"hop": "the O–O bond passes to another pair of O", "saddles_on_the_way": 1, "film's_change": {"furthest_move": "O by 1.31 Å", "move_over_0.5_Å": "3 O and 3 Ga", "bonds_broken": "2 Ga–O", "bonds_made": "2 Ga–O"}, "saddle": {"its_unstable_mode_moves_most": "O", "bonds": ["O–O at 1.925 Å"], "its_anions": [{"atom": "O", "its_metals_(and_how_many_O_each_has)": "Ga at 1.84 Å (4 O), Ga at 1.90 Å (5 O)", "Bader_charge_e": -0.95}, {"atom": "O", "its_metals_(and_how_many_O_each_has)": "Ga at 1.89 Å (4 O), Ga at 2.32 Å (5 O)", "Bader_charge_e": -0.65}], "moving_O's_metals": "Ga at 1.89 Å (4 O), Ga at 2.32 Å (5 O)", "atoms_within_3.5_Å_of_the_moving_O_xyz": "O 0.00 0.00 0.00; Ga 0.88 -0.46 1.61; O -0.22 -1.72 0.84; O 0.67 1.76 -1.01; Ga 2.10 0.66 -0.71; O 2.57 -0.04 1.00; O -0.71 -0.19 -2.68; O 2.22 -0.75 -1.93; Ga 0.69 -1.35 -2.78; O -2.86 -0.68 1.26; Ga -0.18 1.63 -2.79; O 0.45 0.22 3.20; Ga -1.73 -2.07 1.94; O -2.35 2.45 0.35", "imaginary_wavenumber_cm⁻¹": 291}, "end": {"it_is": "a peroxide ion", "bonds": ["O–O at 1.545 Å"], "its_anions": [{"atom": "O", "its_metals_(and_how_many_O_each_has)": "Ga at 1.91 Å (5 O), Ga at 1.94 Å (5 O)", "Bader_charge_e": -0.77}, {"atom": "O", "its_metals_(and_how_many_O_each_has)": "Ga at 1.89 Å (5 O)", "Bader_charge_e": -0.65}]}, "end_over_the_start_eV": {"r²SCAN": 0.54, "HSE06": 0.68, "DD-PBE0": 0.75, "HISS": 0.89, "HSE06, relaxed": 0.67}, "barrier_eV": {"r²SCAN": 1.12, "HSE06": 1.6, "DD-PBE0": 1.78, "HISS": 2.06, "HSE06, relaxed": 1.58}, "barrier's_range_across_methods": {"eV": 0.95, "percent_of_their_mean": 58}, "zero-point_change_eV": -0.08, "rates": {"100 °C": {"prefactor_THz": 160.0, "log10_of_the_rate_per_second": {"r²SCAN": -0.9, "HSE06": -7.4, "DD-PBE0": -9.8, "HISS": -13.7, "HSE06, relaxed": -7.1}, "range_in_decades": 12.8}, "250 °C": {"prefactor_THz": 110.0, "log10_of_the_rate_per_second": {"r²SCAN": 3.2, "HSE06": -1.4, "DD-PBE0": -3.1, "HISS": -5.9, "HSE06, relaxed": -1.2}, "range_in_decades": 9.1}, "400 °C": {"prefactor_THz": 90.0, "log10_of_the_rate_per_second": {"r²SCAN": 5.6, "HSE06": 2.0, "DD-PBE0": 0.7, "HISS": -1.5, "HSE06, relaxed": 2.1}, "range_in_decades": 7.1}}}], "barriers_of_the_other_hops_that_were_found,_in_r²SCAN_at_the_lower_cutoff_eV": [1.54, 1.69, 1.71, 1.92, 1.97, 2.0, 2.88], "notes": ["While its hops were searched, it settled 0.25 eV under the first search's lowest form, in r²SCAN, and they start from there.", "In r²SCAN, HSE06, DD-PBE0, HISS and relaxed HSE06, another charge's lowest form lies under the top of every hop that was found, so it may sooner change its charge in a film that has free electrons. Doing so in place may take more."]}], "note_on_the_runs": "A run of rough relaxations has up to four, with the time of all and the steps of the longest.", "run_times": ["rough r²SCAN relaxations of a search, in our DFT code, 25 runs (181 atoms): 166 to 1,666 s each on 4 vCPUs (AMD EPYC, AMD EPYC 9755, Intel Xeon).", "rough r²SCAN bands, with their saddles and descents, in our DFT code, 59 runs (181 atoms): 491 to 7,428 s each on 4 vCPUs (AMD EPYC, AMD EPYC 9755, Intel Xeon).", "r²SCAN saddle search and single point, in our DFT code, 3 runs (181 atoms): 455 to 589 s each on 8 vCPUs (AMD EPYC 9755, Intel Xeon).", "single points in HSE06, DD-PBE0, HISS, with the search for lower states, in our DFT code, 5 runs (181 atoms): 39 to 63 s each on one H100.", "HSE06 saddle search and single point, in our DFT code, 2 runs (181 atoms): 34 s each on one H100.", "r²SCAN relaxation and single point, in our DFT code, 3 runs (181 atoms): 248 to 504 s each on 8 vCPUs (AMD EPYC, AMD EPYC 9755, Intel Xeon).", "HSE06 relaxation and single point, in our DFT code, 3 runs (181 atoms): 20 to 27 s each on one H100.", "the whole cell's rough r²SCAN force constants, by finite differences, in our DFT code, 7 runs (181 atoms): 180 to 228 s each on one H100.", "single points in HSE06, DD-PBE0, HISS, with the search for lower states, in our DFT code (181 atoms): 913 s on 16 vCPUs (Intel Xeon).", "HSE06 saddle search and single point, in our DFT code (181 atoms): 736 s on 16 vCPUs (AMD EPYC).", "single points in r²SCAN, HSE06, DD-PBE0, HISS, with the search for lower states, in our DFT code, 4 runs (181 atoms): 38 to 54 s each on one H100."]}